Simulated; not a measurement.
{"material": "Pnma Ca₂Sn(001) on I4₁/amd TiO₂(101)", "family": "junctions of semiconductors and insulators", "design": {"substrate": "TiO2 I4_1/amd", "film": "Ca2Sn", "fit": 1}, "method": "One abrupt interface between two stoichiometric slabs in vacuum, at 0 K, with the film strained to the substrate. Each crystal was relaxed beforehand in r²SCAN+rVV10 in VASP. The learned potential PET-MAD ranked its faces and endings, and with D3 chose the arrangement, and but for a ferromagnet set the film's thinning and inner displacements and each slab's far face, which DFT holds as they are. r²SCAN+rVV10 in our DFT code (PAW, 480 eV, dipole correction) relaxed up to 6 Å on each side of the interface, and the same atoms of each slab alone, for up to three pairs of endings. The values are those of the pair with the highest work of separation less what its two cuts cost in the potential. Band edges are those of the unstrained bulk crystals in HSE06, plus any spin–orbit shift from r²SCAN in VASP, lined up by the atoms' potentials in each slab's middle, and followed to the interface along any field there.", "check_against_measurements": {"summary": "The valence offsets were compared with published measurements on 103 pairs, whatever face was measured, and the conduction offsets on 40, many of them derived from measured gaps. They were 0.91 and 0.93 eV off (root mean square). Half of the valence offsets were within 0.38 eV, but 19 missed by over 1 eV, and the worst by 3.9 eV. Sorted afterwards, those with a face that is said to be made neutral by a partly filled plane, or with a warning of a field, did no better than predicting no change, and those with a gap of over 6 eV were about 1.2 eV off. The work and the dipole are unchecked. About a fifth of the library was added after this comparison: most of its magnets, ordered alloys and semimetals, every crystal of over 24 atoms, and those with Pr, Nd or a noble gas.", "properties": {"valence offset": {"bar": "missed, with a mean error in a change of 0.92 eV, against a bar of 0.35 and 1.76 for predicting no change", "least_change_taken_as_resolved": "0.95 eV"}, "conduction offset": {"bar": "missed, with a mean error in a change of 0.70 eV, against a bar of 0.35 and 1.42 for predicting no change", "least_change_taken_as_resolved": "0.95 eV"}}}, "known_limit": "Our DFT code often warns that a k-mesh, which is shifted off Γ, lacks the crystal's symmetry. For 107 bulk crystals with that warning, the HSE06 gaps were within 0.1 eV of VASP's. Its effect on the slabs is untested.", "warnings": ["Nothing tests whether the two crystals would react, or whether this interface could be grown. Other faces, endings or oxygen contents can give very different values."], "caution": "Some of these results are doubtful; see the notes after them.", "substrate": {"formula": "TiO2", "space_group": "I4_1/amd", "lattice_lengths_A": [3.785, 3.785, 9.516], "face": "(101)", "cells_in_the_ending": 1, "outer_planes_before_relaxing": "O, TiO at 0.8 Å, TiO at 1.5 Å, O at 2.3 Å", "hse06_gap_eV": 3.59, "spin_orbit_coupling_included": false, "bare_ionisation_energy_eV": 8.53, "bare_electron_affinity_eV": 4.94}, "film": {"formula": "Ca2Sn", "space_group": "Pnma", "lattice_lengths_A": [7.907, 5.04, 9.531], "face": "(001)", "cells_in_the_ending": 1, "outer_planes_before_relaxing": "Ca, Sn at 0.7 Å, Ca at 1.1 Å, Ca at 2.4 Å", "hse06_gap_eV": 0.38, "spin_orbit_coupling_included": true, "bare_ionisation_energy_eV": 2.71, "bare_electron_affinity_eV": 2.33}, "fit": "2 cells of Ca₂Sn(001) on 4 of TiO₂(101), with [100] along [010], in 77.5 Å² and 204 atoms; the film is strained by +1.6% and −4.3% in the plane and +0.7% along its normal", "values": {"valence_offset_eV": 3.46, "conduction_offset_eV": 0.24, "work_of_separation_J_per_m2": 1.43, "shortest_distance_across_A": 2.18, "interface_dipole_eV": -2.37, "alignment": "staggered (type II), with the lower conduction edge in TiO₂ and the higher valence edge in Ca₂Sn"}, "standard_errors": {"valence_offset_eV": 0.2, "conduction_offset_eV": 0.2}, "definitions": {"valence_offset_eV": "The film's valence edge less the substrate's.", "conduction_offset_eV": "The film's conduction edge less the substrate's.", "work_of_separation_J_per_m2": "The energy to part the interface into two relaxed slabs, with the film still strained.", "shortest_distance_across_A": "The shortest distance between an atom of the substrate and one of the film.", "interface_dipole_eV": "How far joining raises the film's levels against the substrate's, from where a common vacuum level puts them.", "standard_errors": "Rough allowances for tied endings, a field in a slab or charge in r²SCAN's bands. They aren't statistical, and leave out the method's own error."}, "search": ["the learned potential PET-MAD, with D3's dispersion, relaxed 32 placings, and has a work of separation of 1.48 J/m² for this one", "TiO₂ ends, before relaxing and in one cell of its face, in O, TiO at 0.8 Å, TiO at 1.5 Å, O at 2.3 Å", "Ca₂Sn ends, before relaxing and in one cell of its face, in Ca, Sn at 0.7 Å, Ca at 1.1 Å, Ca at 2.4 Å"], "other_endings": [], "bonding": "shortest distance across 2.18 Å (Ca–O, the film's atom first); contacts within 1.17 times their covalent radii and 0.7 Å of both atoms' shortest: Ca–O 14.2 per nm² at 2.18–2.64 Å, Sn–Ti 1.3 per nm² at 3.15 Å", "structure": {"cell_A": [[-7.571, 0.0, 0.0], [0.0, -10.242, 0.0], [0.0, 0.0, 57.6]], "symbols": "O Ti O O Ti O O Ti O O Ti O O Ti O O Ti O O Ti O O Ti O O Ti O O Ti O O Ti O O Ti O O Ti O O Ti O O Ti O O Ti O O Ti O O Ti O O Ti O O Ti O O Ti O O Ti O O Ti O O Ti O O Ti O O Ti O O Ti O O Ti O O Ti O O Ti O O Ti O O Ti O O Ti O O Ti O O Ti O O Ti O O Ti O O Ti O O Ti O O Ti O O Ti O O Ti O O Ti O O Ti O O Ti O O Ti O O Ti O O Ti O Ca Sn Ca Ca Sn Ca Ca Sn Ca Ca Sn Ca Ca Sn Ca Ca Sn Ca Ca Sn Ca Ca Sn Ca Ca Sn Ca Ca Sn Ca Ca Sn Ca Ca Sn Ca Ca Sn Ca Ca Sn Ca Ca Sn Ca Ca Sn Ca Ca Sn Ca Ca Sn Ca Ca Sn Ca Ca Sn Ca", "substrate_atoms": 144, "positions_from_the_learned_potential_A": [[-5.68, -4.17, 6.88], [-5.68, -2.56, 7.74], [-3.79, -2.06, 7.51], [-5.68, -0.61, 8.29], [-3.79, -0.23, 8.3], [-5.68, -3.5, 9.25], [-3.79, -0.62, 10.34], [-5.67, -3.98, 11.14], [-3.79, -3.58, 11.27], [-5.68, -2.1, 11.82], [-3.79, -1.74, 11.97], [-5.68, -5.01, 12.7], [-3.79, -2.07, 13.87], [-3.79, -0.22, 14.61], [-3.79, -4.98, 14.75], [-5.68, -3.5, 15.34], [-3.79, -3.13, 15.48], [-3.79, -1.29, 16.22], [-3.79, -3.47, 17.39], [-3.79, -1.62, 18.12], [-5.68, -1.26, 18.27], [-5.68, -4.9, 18.86], [-3.79, -4.53, 19.0], [-3.79, -2.69, 19.74], [-3.79, -4.87, 20.91], [-3.79, -3.02, 21.64], [-5.67, -2.69, 21.82], [-3.79, -1.19, 22.39], [-5.68, -0.81, 22.42], [-3.7, -4.14, 23.29], [-5.79, -1.25, 24.36], [-3.78, -4.53, 25.23], [-5.65, -4.12, 25.2], [-3.8, -2.67, 26.04], [-5.68, -2.27, 25.8], [-5.71, -0.67, 26.82], [-1.9, -4.17, 6.88], [-1.9, -2.56, 7.74], [-0.0, -2.06, 7.51], [-1.9, -0.61, 8.29], [-0.01, -0.23, 8.3], [-1.89, -3.5, 9.25], [-0.0, -0.62, 10.34], [-1.89, -3.98, 11.14], [-7.57, -3.58, 11.27], [-1.89, -2.1, 11.82], [-0.0, -1.74, 11.97], [-1.89, -5.01, 12.7], [-0.0, -2.07, 13.87], [-0.0, -0.22, 14.61], [-0.0, -4.98, 14.75], [-1.89, -3.5, 15.34], [-0.0, -3.13, 15.48], [-0.0, -1.29, 16.22], [-0.0, -3.47, 17.39], [-0.0, -1.62, 18.12], [-1.89, -1.26, 18.27], [-1.89, -4.9, 18.86], [-0.0, -4.53, 19.0], [-0.0, -2.69, 19.74], [-0.0, -4.87, 20.91], [-0.0, -3.02, 21.64], [-1.89, -2.68, 21.78], [-7.56, -1.17, 22.31], [-1.88, -0.83, 22.43], [-0.02, -4.12, 23.27], [-1.8, -1.33, 24.37], [-7.52, -4.62, 25.15], [-1.85, -4.23, 25.48], [-7.52, -2.77, 26.36], [-1.89, -2.29, 25.92], [-1.88, -0.54, 26.7], [-3.79, -9.29, 6.88], [-3.79, -7.68, 7.74], [-1.89, -7.18, 7.51], [-3.79, -5.73, 8.29], [-1.9, -5.35, 8.3], [-3.79, -8.62, 9.25], [-1.89, -5.74, 10.34], [-3.78, -9.1, 11.14], [-1.89, -8.7, 11.27], [-3.79, -7.22, 11.82], [-1.89, -6.86, 11.97], [-3.79, -10.13, 12.7], [-1.89, -7.19, 13.87], [-1.89, -5.34, 14.61], [-1.89, -10.1, 14.75], [-3.79, -8.62, 15.34], [-1.89, -8.26, 15.48], [-1.89, -6.41, 16.22], [-1.89, -8.59, 17.39], [-1.89, -6.74, 18.12], [-3.79, -6.38, 18.27], [-3.79, -10.02, 18.86], [-1.89, -9.65, 19.0], [-1.89, -7.81, 19.74], [-1.89, -9.99, 20.91], [-1.89, -8.14, 21.64], [-3.79, -7.82, 21.83], [-1.9, -6.32, 22.38], [-3.78, -5.91, 22.43], [-1.9, -9.29, 23.28], [-3.92, -6.36, 24.33], [-1.87, -9.63, 25.14], [-3.8, -9.39, 25.52], [-1.92, -7.76, 25.78], [-3.79, -7.35, 25.8], [-3.9, -5.8, 26.79], [-0.0, -9.29, 6.88], [-0.0, -7.68, 7.74], [-5.68, -7.18, 7.51], [-0.0, -5.73, 8.29], [-5.69, -5.35, 8.3], [-0.0, -8.62, 9.25], [-5.68, -5.74, 10.34], [-7.57, -9.1, 11.14], [-5.68, -8.7, 11.27], [-0.0, -7.22, 11.82], [-5.68, -6.86, 11.97], [-0.0, -10.13, 12.7], [-5.68, -7.19, 13.87], [-5.68, -5.34, 14.61], [-5.68, -10.1, 14.75], [-0.0, -8.62, 15.34], [-5.68, -8.26, 15.48], [-5.68, -6.41, 16.22], [-5.68, -8.59, 17.39], [-5.68, -6.74, 18.12], [-0.0, -6.38, 18.27], [-0.0, -10.02, 18.86], [-5.68, -9.65, 19.0], [-5.68, -7.81, 19.74], [-5.68, -9.99, 20.91], [-5.68, -8.14, 21.64], [-0.0, -7.82, 21.83], [-5.68, -6.3, 22.31], [-7.57, -5.92, 22.47], [-5.68, -9.24, 23.33], [-7.54, -6.38, 24.43], [-5.71, -9.62, 25.18], [-7.57, -9.32, 25.57], [-5.65, -7.92, 26.33], [-0.05, -7.36, 26.1], [-7.16, -5.63, 26.8], [-7.5, -2.07, 50.72], [-5.91, -9.75, 50.01], [-2.76, -9.75, 49.86], [-5.05, -2.07, 48.41], [-1.91, -2.07, 48.12], [-7.51, -9.75, 47.25], [-3.72, -9.75, 46.16], [-5.71, -2.07, 45.32], [-1.34, -2.07, 44.99], [-6.39, -9.75, 43.61], [-2.01, -9.75, 43.28], [-4.02, -2.07, 42.48], [-0.24, -2.07, 41.32], [-5.8, -9.75, 40.52], [-2.6, -9.75, 40.19], [-5.12, -2.07, 38.81], [-1.92, -2.07, 38.48], [-7.48, -9.75, 37.67], [-3.7, -9.75, 36.52], [-5.71, -2.07, 35.72], [-1.34, -2.07, 35.39], [-6.39, -9.75, 34.01], [-2.01, -9.75, 33.68], [-3.92, -2.2, 32.53], [-0.16, -2.12, 31.73], [-5.85, -9.41, 30.64], [-2.55, -9.59, 30.75], [-3.81, -0.07, 27.77], [-2.33, -2.21, 29.53], [-0.04, -0.23, 27.96], [-7.5, -7.19, 50.72], [-5.91, -4.63, 50.01], [-2.76, -4.63, 49.86], [-5.05, -7.19, 48.41], [-1.91, -7.19, 48.12], [-7.51, -4.63, 47.25], [-3.72, -4.63, 46.16], [-5.71, -7.19, 45.32], [-1.34, -7.19, 44.99], [-6.39, -4.63, 43.61], [-2.01, -4.63, 43.28], [-4.02, -7.19, 42.48], [-0.24, -7.19, 41.32], [-5.8, -4.63, 40.52], [-2.6, -4.63, 40.19], [-5.12, -7.19, 38.81], [-1.92, -7.19, 38.48], [-7.48, -4.63, 37.67], [-3.7, -4.63, 36.52], [-5.71, -7.19, 35.72], [-1.34, -7.19, 35.39], [-6.39, -4.63, 34.01], [-2.01, -4.63, 33.68], [-4.1, -7.15, 32.89], [-0.12, -7.06, 31.91], [-5.74, -4.6, 30.92], [-2.67, -5.05, 30.51], [-5.48, -6.68, 28.37], [-1.06, -7.62, 28.93], [-0.14, -4.12, 28.33]], "relaxed_positions_A": [[-5.68, -4.17, 6.88], [-5.68, -2.56, 7.74], [-3.79, -2.06, 7.51], [-5.68, -0.61, 8.29], [-3.79, -0.23, 8.3], [-5.68, -3.5, 9.25], [-3.79, -0.62, 10.34], [-5.67, -3.98, 11.14], [-3.79, -3.58, 11.27], [-5.68, -2.1, 11.82], [-3.79, -1.74, 11.97], [-5.68, -5.01, 12.7], [-3.79, -2.07, 13.87], [-3.79, -0.22, 14.61], [-3.79, -4.98, 14.75], [-5.68, -3.5, 15.34], [-3.79, -3.13, 15.48], [-3.79, -1.29, 16.22], [-3.79, -3.47, 17.39], [-3.79, -1.62, 18.12], [-5.68, -1.26, 18.27], [-5.68, -4.9, 18.86], [-3.79, -4.53, 19.0], [-3.79, -2.69, 19.74], [-3.79, -4.87, 20.91], [-3.79, -3.02, 21.64], [-5.67, -2.68, 21.81], [-3.79, -1.19, 22.4], [-5.68, -0.83, 22.43], [-3.72, -4.13, 23.31], [-5.78, -1.23, 24.36], [-3.78, -4.53, 25.2], [-5.67, -4.16, 25.31], [-3.8, -2.66, 25.99], [-5.68, -2.27, 25.8], [-5.71, -0.7, 26.83], [-1.9, -4.17, 6.88], [-1.9, -2.56, 7.74], [-0.0, -2.06, 7.51], [-1.9, -0.61, 8.29], [-0.01, -0.23, 8.3], [-1.89, -3.5, 9.25], [-0.0, -0.62, 10.34], [-1.89, -3.98, 11.14], [-7.57, -3.58, 11.27], [-1.89, -2.1, 11.82], [0.0, -1.74, 11.97], [-1.89, -5.01, 12.7], [0.0, -2.07, 13.87], [0.0, -0.22, 14.61], [0.0, -4.98, 14.75], [-1.89, -3.5, 15.34], [0.0, -3.13, 15.48], [0.0, -1.29, 16.22], [0.0, -3.47, 17.39], [0.0, -1.62, 18.12], [-1.89, -1.26, 18.27], [-1.89, -4.9, 18.86], [0.0, -4.53, 19.0], [0.0, -2.69, 19.74], [0.0, -4.87, 20.91], [0.0, -3.02, 21.64], [-1.89, -2.67, 21.78], [-7.57, -1.17, 22.32], [-1.88, -0.84, 22.44], [-0.03, -4.12, 23.29], [-1.79, -1.31, 24.37], [-7.53, -4.62, 25.16], [-1.85, -4.23, 25.52], [-7.53, -2.76, 26.37], [-1.9, -2.29, 25.9], [-1.89, -0.58, 26.72], [-3.79, -9.29, 6.88], [-3.79, -7.68, 7.74], [-1.89, -7.18, 7.51], [-3.79, -5.73, 8.29], [-1.9, -5.35, 8.3], [-3.79, -8.62, 9.25], [-1.89, -5.74, 10.34], [-3.78, -9.1, 11.14], [-1.89, -8.7, 11.27], [-3.79, -7.22, 11.82], [-1.89, -6.86, 11.97], [-3.79, -10.13, 12.7], [-1.89, -7.19, 13.87], [-1.89, -5.34, 14.61], [-1.89, -10.1, 14.75], [-3.79, -8.62, 15.34], [-1.89, -8.26, 15.48], [-1.89, -6.41, 16.22], [-1.89, -8.59, 17.39], [-1.89, -6.74, 18.12], [-3.79, -6.38, 18.27], [-3.79, -10.02, 18.86], [-1.89, -9.65, 19.0], [-1.89, -7.81, 19.74], [-1.89, -9.99, 20.91], [-1.89, -8.14, 21.64], [-3.79, -7.8, 21.81], [-1.89, -6.31, 22.38], [-3.78, -5.92, 22.44], [-1.9, -9.26, 23.29], [-3.85, -6.36, 24.35], [-1.88, -9.62, 25.14], [-3.79, -9.41, 25.55], [-1.92, -7.79, 25.94], [-3.77, -7.37, 25.82], [-3.88, -5.84, 26.81], [-0.0, -9.29, 6.88], [-0.0, -7.68, 7.74], [-5.68, -7.18, 7.51], [-0.0, -5.73, 8.29], [-5.69, -5.35, 8.3], [-0.0, -8.62, 9.25], [-5.68, -5.74, 10.34], [-7.57, -9.1, 11.14], [-5.68, -8.7, 11.27], [0.0, -7.22, 11.82], [-5.68, -6.86, 11.97], [0.0, -10.13, 12.7], [-5.68, -7.19, 13.87], [-5.68, -5.34, 14.61], [-5.68, -10.1, 14.75], [0.0, -8.62, 15.34], [-5.68, -8.26, 15.48], [-5.68, -6.41, 16.22], [-5.68, -8.59, 17.39], [-5.68, -6.74, 18.12], [0.0, -6.38, 18.27], [0.0, -10.02, 18.86], [-5.68, -9.65, 19.0], [-5.68, -7.81, 19.74], [-5.68, -9.99, 20.91], [-5.68, -8.14, 21.64], [0.0, -7.8, 21.82], [-5.68, -6.3, 22.35], [-7.57, -5.93, 22.47], [-5.67, -9.21, 23.33], [-7.56, -6.39, 24.44], [-5.7, -9.59, 25.16], [-7.58, -9.35, 25.6], [-5.64, -7.91, 26.29], [-0.03, -7.4, 26.06], [-7.24, -5.67, 26.82], [-7.48, -2.06, 50.72], [-5.89, -9.75, 50.01], [-2.74, -9.75, 49.86], [-5.03, -2.07, 48.41], [-1.9, -2.06, 48.12], [-7.49, -9.75, 47.25], [-3.71, -9.75, 46.17], [-5.69, -2.06, 45.32], [-1.32, -2.07, 44.99], [-6.37, -9.74, 43.61], [-1.99, -9.75, 43.28], [-4.01, -2.06, 42.48], [-0.22, -2.06, 41.33], [-5.78, -9.75, 40.52], [-2.58, -9.74, 40.19], [-5.1, -2.07, 38.81], [-1.91, -2.06, 38.48], [-7.47, -9.75, 37.68], [-3.68, -9.75, 36.53], [-5.69, -2.06, 35.72], [-1.32, -2.07, 35.39], [-6.37, -9.74, 34.01], [-1.99, -9.75, 33.68], [-3.91, -2.25, 32.59], [-0.18, -2.11, 31.73], [-5.94, -9.31, 30.58], [-2.68, -9.61, 30.76], [-3.82, -0.17, 27.77], [-2.39, -2.25, 29.57], [-0.05, -0.31, 27.94], [-7.48, -7.18, 50.72], [-5.89, -4.63, 50.01], [-2.74, -4.63, 49.86], [-5.03, -7.19, 48.41], [-1.9, -7.19, 48.12], [-7.49, -4.63, 47.25], [-3.71, -4.63, 46.17], [-5.69, -7.18, 45.32], [-1.32, -7.19, 44.99], [-6.37, -4.62, 43.61], [-1.99, -4.63, 43.28], [-4.01, -7.18, 42.48], [-0.22, -7.18, 41.33], [-5.78, -4.63, 40.52], [-2.58, -4.62, 40.19], [-5.1, -7.19, 38.81], [-1.91, -7.18, 38.48], [-7.47, -4.63, 37.68], [-3.68, -4.63, 36.53], [-5.69, -7.18, 35.72], [-1.32, -7.19, 35.39], [-6.37, -4.62, 34.01], [-1.99, -4.63, 33.68], [-4.07, -7.13, 32.95], [-0.1, -7.03, 32.02], [-5.74, -4.58, 30.88], [-2.67, -5.1, 30.51], [-5.51, -6.59, 28.31], [-0.9, -7.72, 29.08], [-0.2, -4.11, 28.33]], "largest_force_eV_per_A": 0.067}, "notes_on_the_results": {"warnings": ["The slab of TiO₂ carries a field, by which its levels are put 0.24 eV lower at the interface than in its middle. The values are less sure for that.", "In r²SCAN's narrower gaps the two crystals' bands overlap, so charge that passes between them may make the offsets too small.", "The interface has rearranged, moving an atom of Ca in Ca₂Sn by 2.7 Å. The work includes that, and another search could end elsewhere."]}, "run_times": ["structure search with the learned potential PET-MAD and D3 (204 atoms): 517 s on 16 vCPUs (AMD EPYC).", "r²SCAN+rVV10 potentials and edges of a bulk crystal in our DFT code, 2 runs (6 to 12 atoms): 7 s each on 16 vCPUs (AMD EPYC, Intel Xeon).", "HSE06 band edges of a bulk crystal in our DFT code, 2 runs (6 to 12 atoms): 8 to 13 s each on 16 vCPUs (AMD EPYC).", "r²SCAN+rVV10 relaxation of a slab in our DFT code, 3 runs (60 to 204 atoms): 77 to 405 s each on 16 vCPUs (AMD EPYC, Intel Xeon).", "r²SCAN+rVV10 single point of a slab in our DFT code, 3 runs (60 to 204 atoms): 65 to 243 s each on 16 vCPUs (AMD EPYC, Intel Xeon)."]}